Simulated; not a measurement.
{"property": "nucleation of a metal on a surface: a small cluster, flat against heaped", "metal": "Ta", "atoms": 4, "substrate": "monolayer 1T-HfS₂", "series": ["Ta clusters on monolayer 1T-HfS₂, by the number of atoms", "Clusters of 4 atoms on monolayer 1T-HfS₂, by the metal", "Clusters of 4 Ta atoms, by the substrate"], "slab": "It's one free-standing layer. Its cell has 48 atoms.", "method": "Plane-wave PAW DFT, with a dipole correction, a 2×2 k-mesh and 0.03 eV of Gaussian smearing, from which the energies are extrapolated to none. r²SCAN+rVV10 (cutoff 450 eV) chose the structures. PBEsol (420 eV) and rev-vdW-DF2 (420 eV) relaxed those again wherever they give a value, with no wider search. Each of these has its own lattice constant. HSE06+D3(BJ) (420 eV) gives single points on r²SCAN+rVV10's structures. In the DFT code each final energy had a search for lower electronic states with collinear spins, which doesn't try every magnetic order. There is no spin–orbit, zero-point or thermal term, and no vibrations were calculated. The free atom is in each method's lowest state, which needn't be the real atom's.", "search": "The learned potentials PET-MAD-S v1.6.0 and PET-OMat-S v1.0.0 (with D3) and a third one relaxed 470 random, grown and altered starts, and any that split or came within 4.3 Å of its periodic image was dropped. r²SCAN+rVV10 at 450 eV on a 1×1 k-mesh shifted off Γ began to relax 22 of their low structures, and went on with 11, of which 6 had the full settings. A potential also chose some of the relaxations' steps, but every structure here ends on DFT's own forces (at most 0.06 eV/Å, or 0.08 in the other relaxed methods).", "definitions": "A cluster is heaped if an atom sits on top of others, or stands over 1.2 Å above one and clearly further from the slab, so an upright one counts. Any other is called flat, and can be tilted, puckered or even three-dimensional. Either may be a saddle. One under which a bond of the slab has parted counts apart, as reacted. Reactions, alloying and defects weren't searched for. But for their difference, the energies are of the lower of flat and heaped, and a positive binding is a gain.", "known_errors": "This method missed our own marks against measurements. In r²SCAN+rVV10, dimers' binding on metals had a median error of 47% (0.09 eV; always guessing the measured median gives 34%), too strong in 6 of 14, with the right sign in 10 of 11 changes over 0.1 eV. Lone atoms' binding, nearly all on metals, had a median error of 26% (0.53 eV; always guessing the measured median gives 15%), too strong in 21 of 26, with the right sign in 48 of 62 changes over 0.1 eV. Whether the flat cluster of six is the lower gave the observed wetting in 50 of 59 pairs, and wrongly said 'wets' in 9 and 'does not wet' in 0, while guessing that metals alone are wetted gets 50. No nitride, silica or passivated face was among these. A search of twice the effort from another seed, on 25 random pairs of this sort, ended over 0.1 eV lower for 8 of 129 structures and as much higher for 1 (by at most 1.2 eV, or 11% of that one's binding against free atoms). It found 6 forms that the first hadn't, and missed 3. With a denser mesh (and a metal one layer thicker) or a wider sheet, the binding per atom of 12 clusters of four against free atoms moved by at most 0.09 eV (2%). Heaped less flat moved by at most 0.11 eV (10% of its mean size), but for one case whose new search missed the lowest heap, by 2.0 eV.", "doubts": ["Some of these results are doubtful; see the notes after them."], "note": "Its flat form's atoms differ in height by 1.7 Å, so that form isn't a level layer.", "energies_eV": {"heaped less flat, for the whole cluster (positive if flat is lower)": {"r²SCAN+rVV10": -0.42, "PBEsol": -0.29, "rev-vdW-DF2": -0.53, "HSE06+D3(BJ)": -0.15}, "binding per atom, against lone adatoms": {"r²SCAN+rVV10": 0.45, "PBEsol": 0.21, "rev-vdW-DF2": 0.38, "HSE06+D3(BJ)": 0.34}, "energy per atom over the bulk metal": {"r²SCAN+rVV10": 2.67, "PBEsol": 2.38, "rev-vdW-DF2": 2.4}, "binding per atom, against free atoms": {"r²SCAN+rVV10": 5.63, "PBEsol": 6.56, "rev-vdW-DF2": 5.85, "HSE06+D3(BJ)": 5.55}, "binding against two clusters, of 2 and 2 atoms": {"r²SCAN+rVV10": 3.36, "PBEsol": 2.96, "rev-vdW-DF2": 3.2, "HSE06+D3(BJ)": 3.41}}, "agreement_on_the_sign": {"heaped less flat, for the whole cluster (positive if flat is lower)": "all 4 methods agree", "binding per atom, against lone adatoms": "all 4 methods agree"}, "reacted_over_the_lowest_intact_in_r²SCAN+rVV10_eV": -2.04, "structures_in_r²SCAN+rVV10": {"surface_cell_ang": [[14.53, 0.0], [7.27, 12.59]], "flat": {"shape": "three-dimensional", "raised_atoms": 0, "distances_between_neighbours_ang": [2.56, 2.66, 2.67, 2.68, 3.04], "each_atom's_nearest_in_the_slab_ang": ["S 2.41, S 2.41, S 2.45", "S 2.48", "S 2.36, S 2.41, S 2.45", "S 2.41, S 2.45, S 2.56"], "heights_over_the_clean_slab's_highest_atom_but_H_ang": [1.27, 2.68, 0.96, 0.99], "largest_move_of_a_slab_atom_but_H_ang": 0.64, "bader_charge_e": 2.63, "atoms'_Hirshfeld_moments_muB": [-0.1, 0.4, -0.3, -0.1], "moment_of_the_cell_muB": 0.0, "highest_filled_and_lowest_empty_level_on_the_mesh_from_the_vacuum_eV": [-4.2, -3.89], "binding_within_the_cluster_lifted_off_and_frozen_eV": 12.75, "binding_of_that_frozen_cluster_to_the_slab_eV": 9.35, "distance_to_its_periodic_image_ang": 10.8, "atoms_from_its_middle_ang": ["Ta -1.51 -1.56 -0.20", "Ta 0.40 -0.32 1.20", "Ta 2.07 0.85 -0.51", "Ta -0.96 1.04 -0.49"], "nearest_slab_atoms_ang": ["S 0.51 -0.78 -1.24", "S 2.35 3.09 -1.35", "S -1.31 3.23 -1.43", "S -1.23 -3.59 -1.49", "S -3.14 -0.07 -1.26", "S 4.14 -0.19 -1.33", "Hf -1.23 -1.19 -2.98", "Hf 0.53 1.74 -2.86", "Hf 2.27 -1.16 -2.98", "Hf -3.01 1.94 -2.87", "Hf 4.10 1.91 -2.89"]}, "heaped": {"shape": "three-dimensional", "raised_atoms": 1, "distances_between_neighbours_ang": [2.6, 2.6, 2.61, 2.61, 2.61, 2.7], "each_atom's_nearest_in_the_slab_ang": ["S 2.46, S 2.47, S 2.79", "S 2.46, S 2.46", "S 4.14", "S 2.46, S 2.47, S 2.78"], "heights_over_the_clean_slab's_highest_atom_but_H_ang": [1.32, 1.3, 3.43, 1.32], "largest_move_of_a_slab_atom_but_H_ang": 0.28, "bader_charge_e": 2.23, "atoms'_Hirshfeld_moments_muB": [0.3, -0.2, 0.8, 0.4], "moment_of_the_cell_muB": 2.0, "work_function_eV": 3.94, "binding_within_the_cluster_lifted_off_and_frozen_eV": 15.66, "binding_of_that_frozen_cluster_to_the_slab_eV": 6.86, "distance_to_its_periodic_image_ang": 11.8, "atoms_from_its_middle_ang": ["Ta 0.04 -1.53 -0.52", "Ta 1.30 0.74 -0.54", "Ta -0.02 -0.01 1.59", "Ta -1.32 0.80 -0.52"], "nearest_slab_atoms_ang": ["S -1.95 -1.13 -1.90", "S 0.03 2.38 -1.86", "S 2.10 -1.18 -1.85", "S -3.48 2.05 -1.73", "S 0.05 -4.04 -1.73", "S 3.54 2.04 -1.73", "Hf -1.78 1.10 -3.43", "Hf 0.07 -2.10 -3.42", "Hf 1.88 1.07 -3.42"]}, "reacted": {"shape": "planar", "distances_between_neighbours_ang": [2.57, 2.7, 2.77, 2.94], "each_atom's_nearest_in_the_slab_ang": ["S 2.35, S 2.36, S 2.41", "S 2.37, S 2.44, S 2.50", "S 2.59, S 2.68, Hf 2.93", "S 2.34, S 2.41, S 2.45"], "heights_over_the_clean_slab's_highest_atom_but_H_ang": [1.59, 1.05, 0.37, 0.24], "slab_bonds_parted": {"Hf–S": 5}, "largest_move_of_a_slab_atom_but_H_ang": 3.6, "bader_charge_e": 2.78, "atoms'_Hirshfeld_moments_muB": [0.0, 0.0, 0.0, 0.0], "moment_of_the_cell_muB": 0.0, "highest_filled_and_lowest_empty_level_on_the_mesh_from_the_vacuum_eV": [-4.92, -4.47], "distance_to_its_periodic_image_ang": 9.8, "atoms_from_its_middle_ang": ["Ta 1.40 -0.77 0.78", "Ta -0.61 -2.50 0.24", "Ta -0.65 0.19 -0.44", "Ta -0.15 3.09 -0.57"], "nearest_slab_atoms_ang": ["S 1.22 1.62 0.64", "S 3.07 -0.93 -0.87", "S 0.29 -2.09 2.39", "S -2.31 2.17 -1.11", "S 1.08 -3.89 -0.84", "S -0.73 5.43 -0.99", "S -2.50 -3.79 -0.75", "Hf 1.02 4.42 -2.73", "Hf -0.70 1.46 -3.08", "Hf 0.92 -1.58 -2.29", "Hf -2.42 -1.63 -2.26", "Hf 2.44 1.42 -1.76", "Hf -2.51 4.43 -2.56"]}}, "states_in_HSE06+D3(BJ)": {"flat": {"moment_of_the_cell_muB": 2.0, "highest_filled_and_lowest_empty_level_on_the_mesh_from_the_vacuum_eV": [-4.18, -3.69]}, "heaped": {"moment_of_the_cell_muB": 2.0, "work_function_eV": 3.81}, "clean slab": {"band_edges_from_the_vacuum_on_a_3x3_mesh_through_Gamma_eV": [-7.02, -4.89]}, "D3's_part_of_heaped_less_flat_which_can_jump_with_coordination_eV": 0.19}, "lone_adatom": {"binding_against_the_free_atom_eV": {"r²SCAN+rVV10": 5.18, "PBEsol": 6.35, "rev-vdW-DF2": 5.47, "HSE06+D3(BJ)": 5.21}, "in_r²SCAN+rVV10": {"each_atom's_nearest_in_the_slab_ang": ["S 2.34, S 2.34, S 2.34"], "heights_over_the_clean_slab's_highest_atom_but_H_ang": [0.79], "largest_move_of_a_slab_atom_but_H_ang": 0.21, "bader_charge_e": 1.08, "atoms'_Hirshfeld_moments_muB": [0.4], "moment_of_the_cell_muB": 1.0, "highest_filled_and_lowest_empty_level_on_the_mesh_from_the_vacuum_eV": [-5.14, -4.99]}}, "free_atom's_unpaired_electrons": {"r²SCAN+rVV10": 3.0, "PBEsol": 3.0, "rev-vdW-DF2": 3.0, "HSE06+D3(BJ)": 3.0}, "bulk_metal_cohesive_energy_eV": {"r²SCAN+rVV10": 8.31, "PBEsol": 8.93, "rev-vdW-DF2": 8.26}, "clean_slab_in_r²SCAN+rVV10": {"band_edges_from_the_vacuum_on_a_3x3_mesh_through_Gamma_eV": [-6.71, -5.08]}, "other_runs": "Those of the lone adatom, the clean slab and the other references are in this pair's record of two atoms, and each smaller cluster's in its own.", "notes_on_the_results": {"doubts": ["With 3 Ta, a flat structure that was about 1.2 eV lower on the rough settings didn't keep that form as it was relaxed further. So the flat one that is left lies high, and the energies that would rest on it are left out.", "With 2, 3 and 4 Ta a reacted structure lies lower in r²SCAN+rVV10, so the intact ones that the energies use are only metastable.", "The program questioned the state or energy of the heaped cluster in HSE06+D3(BJ) (excitonic_instability)."]}, "run_times": ["relaxations with a learned potential, and not DFT, 5 runs (52 atoms): 1 to 12 s each on one shared H100.", "search for a cluster's structures on the learned potential PET-MAD-S v1.6.0 (52 atoms): 269 s on 8 vCPUs (AMD EPYC).", "search for a cluster's structures on the learned potential PET-OMat-S v1.0.0 (52 atoms): 277 s on 8 vCPUs (AMD EPYC).", "r²SCAN+rVV10 points of a first look at a cluster, in the DFT code, 14 runs (52 atoms): 223 to 1,217 s each on 8 vCPUs (AMD EPYC, AMD EPYC 9755, Intel Xeon).", "r²SCAN+rVV10 points of a first look at a cluster (first steps chosen on PET-OMat-S v1.0.0, corrected to them), in the DFT code, 5 runs (52 atoms): 253 to 783 s each on 8 vCPUs (AMD EPYC, AMD EPYC 9755).", "r²SCAN+rVV10 points of a first look at a cluster (first steps chosen on PET-MAD-S v1.6.0, corrected to them), in the DFT code, 3 runs (52 atoms): 250 to 550 s each on 8 vCPUs (AMD EPYC, Intel Xeon).", "r²SCAN+rVV10 points that relax a cluster (first steps chosen on PET-MAD-S v1.6.0, corrected to them), in the DFT code, 2 runs (52 atoms): 399 to 512 s each on 8 vCPUs (AMD EPYC, Intel Xeon).", "r²SCAN+rVV10 points that relax a cluster, in the DFT code, 7 runs (52 atoms): 134 to 1,947 s each on 8 vCPUs (AMD EPYC, AMD EPYC 9755, Intel Xeon).", "r²SCAN+rVV10 points that relax a cluster (first steps chosen on PET-OMat-S v1.0.0, corrected to them), in the DFT code, 2 runs (52 atoms): 614 to 1,399 s each on 8 vCPUs (AMD EPYC 9755).", "r²SCAN+rVV10 points that relax a cluster, with the search for lower states, in the DFT code, 5 runs (52 atoms): 604 to 2,977 s each on 16 vCPUs (AMD EPYC, Intel Xeon).", "r²SCAN+rVV10 points that relax a cluster, with the search for lower states (first steps chosen on PET-MAD-S v1.6.0, corrected to them), in the DFT code (52 atoms): 693 s on 16 vCPUs (AMD EPYC).", "PBEsol points that relax a cluster, with the search for lower states, in the DFT code, 2 runs (52 atoms): 528 to 1,242 s each on 16 vCPUs (AMD EPYC, Intel Xeon).", "rev-vdW-DF2 points that relax a cluster, with the search for lower states, in the DFT code, 2 runs (52 atoms): 381 to 1,162 s each on 16 vCPUs (AMD EPYC, Intel Xeon).", "HSE06+D3(BJ) single point of a cluster on its slab, with the search for lower states, in the DFT code, 2 runs (52 atoms): 63 to 95 s each on one H100.", "r²SCAN+rVV10 single points of a cluster lifted off its slab, with the search for lower states, in the DFT code, 2 runs (4 atoms): 195 to 264 s each on 8 vCPUs (Intel Xeon)."]}